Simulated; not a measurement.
{"formula": "Ca3Ni2", "space_group": "R-3", "property": "orbital make-up of the electronic states", "method": {"name": "r²SCAN, with Löwdin's projections of the states", "program": "our DFT code", "known_error": "In our tests on 61 crystals, our DFT code and VASP agreed within 0.05 eV on a centre and 1 point on a share nine times in ten, but another choice of orbitals often changes a share by 10 to 60% of itself, and typically moves a centre by 0.1 eV, or by 0.3 for an early metal's d and 0.7 for a metal's p."}, "notes": ["Our DFT code projects the states on free atoms' orbitals, made orthogonal by Löwdin's method, and our own script averages over energy, so counts and shares are approximate.", "A shell's centre is the mean energy of the middle 80% of its filled states, over all its element's atoms, and its marks are the means around their 10% and 90% points. Its count includes its share of the bonds, so a formally empty shell has one too.", "Energies are from the Fermi level, and states are counted down to −12 eV. A shell may have gaps between its marks, so its centre is a mean and needn't be a level. Weight in a distant band can pull a mark far out, and the centre too.", "Densities of states are of both spins, and are converged to about 5%, except beside narrow peaks and in dips. Those at the Fermi level are averaged over about 0.1 eV, so beside a steep edge they take in its tail.", "The rest of the states lies in shells that aren't named, such as most elements' outer s, or in no orbital, as between the atoms. Most metals' empty p shells aren't projected on, so their neighbours' counts and shares take in part of that weight.", "The empty d shell of Ca is projected on for the shares, and not for the counts.", "The d shell of Ca is wide enough to take in part of the neighbours' states, so its weight at the Fermi level can be too high."], "values": {"filled_shells": {"Ni 3d": {"electrons_per_atom": 9.2, "centre_eV": -1.31, "lower_mark_eV": -2.0, "upper_mark_eV": -0.7}}, "states_at_the_fermi_level_per_eV_per_atom": 0.47, "mean_states_per_eV_per_atom_in_ranges_from_the_fermi_level": {"−1.5 to 0 eV": 1.92, "−0.3 to 0 eV": 0.54, "0 to 0.3 eV": 0.48, "0 to 1.5 eV": 0.71}, "shares_at_the_fermi_level_percent": {"Ca 3d": 36, "Ni 3d": 30, "the rest": 34}, "states_at_the_fermi_level_per_eV_per_atom_of_its_element": {"Ca 3d": 0.28, "Ni 3d": 0.35}}, "structure": {"cell": {"a": 8.919, "c": 16.074}, "sites": [["Ca", "3a", 0, 0, 0], ["Ca", "6c", 0, 0, 0.209], ["Ca", "18f", 0.0248, 0.2673, 0.594], ["Ni", "18f", 0.022, 0.5886, 0.5572]], "relaxed_in": "r²SCAN", "starting_structure": "a guess, made by putting other elements into another crystal's structure, and relaxing or resizing it with learned potentials"}, "ground_state": {"method": "r²SCAN", "program": "our DFT code", "energy_above_hull_meV_per_atom": 83, "magnetic_order": "none"}, "notes_on_the_results": {"notes": ["Within 1.5 eV of the Fermi level the density of states, per eV and atom and averaged over about 0.1 eV, is highest (3.42) at −1.15 eV. It stays above half of that from −1.63 to −0.63 eV, which reaches beyond those 1.5 eV. Within 1.5 eV of the Fermi level it is lowest (0.43) at +0.30 eV.", "The remaining notes are on the crystal's structure and ground state.", "The crystal lies 83 meV per atom above another structure of this formula, one from our own calculations in space group C2/m."]}, "run_times": {"this_property": ["Our DFT code, r²SCAN single point with density of states, 2 runs (15 atoms, 5×5×5 k-mesh, 10×10×10 k-mesh for the density of states): 78 to 90 s each on 16 vCPUs (Intel Xeon).", "Of these, the runs added for the analysis of the shells (methods run: r²SCAN) used 21 vCPU-minutes.", "Of these, the runs added for the analysis of the Fermi level (methods run: r²SCAN) used 24 vCPU-minutes.", "A calculation may also rest on runs that weren't added for it."]}}